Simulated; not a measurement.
{"material": "F-43m VFeSb(110) on Pbam PbZrO₃(001)", "family": "junctions of semiconductors and insulators", "design": {"substrate": "PbZrO3", "film": "VFeSb", "fit": 1}, "method": "One abrupt interface between two stoichiometric slabs in vacuum, at 0 K, with the film strained to the substrate. Indices are on the axes of each space group's standard setting. Each crystal was relaxed beforehand in r²SCAN+rVV10 in VASP. The learned potential PET-MAD ranked its faces and endings, and with D3 chose the arrangement, and but for magnetic metals and some other magnets set the film's thinning and inner displacements and each slab's far face, which DFT holds as they are. r²SCAN+rVV10 in our DFT code (PAW, 480 eV, dipole correction) relaxed up to 6 Å on each side of the interface, and the same atoms of each slab alone, for up to three pairs of endings. The values are those of the pair with the highest work of separation less the cost of its two cuts, which is the potential's less what the bare slabs gain in DFT. Band edges are those of the unstrained bulk crystals in HSE06, plus any spin–orbit shift from r²SCAN in VASP, lined up by the atoms' potentials in each slab's middle, and followed to the interface along any field there.", "check_against_measurements": {"summary": "The valence offsets were compared with published measurements on 103 pairs, whatever face was measured, and the conduction offsets on 40, many of them derived from measured gaps. They were 0.91 and 0.93 eV off (root mean square). Half of the valence offsets were within 0.38 eV, but 19 missed by over 1 eV, and the worst by 3.9 eV. Sorted afterwards, those with a face that is said to be made neutral by a partly filled plane, or with a warning of a field, did no better than predicting no change, and those with a gap of over 6 eV were about 1.2 eV off. The work and the dipole are unchecked. About a fifth of the library was added after this comparison: most of its magnets, ordered alloys and semimetals, every crystal of over 24 atoms, and those with Pr, Nd or a noble gas.", "properties": {"valence offset": {"bar": "missed, with a mean error in a change of 0.92 eV, against a bar of 0.35 and 1.76 for predicting no change", "least_change_taken_as_resolved": "0.95 eV"}, "conduction offset": {"bar": "missed, with a mean error in a change of 0.70 eV, against a bar of 0.35 and 1.42 for predicting no change", "least_change_taken_as_resolved": "0.95 eV"}}}, "known_limit": "Our DFT code often warns that a k-mesh, which is shifted off Γ, lacks the crystal's symmetry. For 107 bulk crystals with that warning, the HSE06 gaps were within 0.1 eV of VASP's. Its effect on the slabs is untested.", "warnings": ["Only those faces of PbZrO₃ that have small cells were tried, so it may have one of lower energy.", "Nothing tests how far the two crystals would react in time, or whether this interface could be grown. Other faces, endings or oxygen contents can give very different values."], "caution": "Some of these results are doubtful; see the notes after them.", "substrate": {"formula": "PbZrO3", "space_group": "Pbam", "lattice_lengths_A": [5.88, 11.804, 8.193], "face": "(001)", "cells_in_the_ending": 1, "outer_planes_before_relaxing": "Zr₄O₄, O₄ at 0.5 Å, Pb₄O₄ at 2.3 Å", "on_the_relaxed_bare_face": "each element's outermost atom lies at a depth of 0.0 Å for O, 0.3 Å for Zr and 2.1 Å for Pb", "hse06_gap_eV": 3.53, "r2scan_rvv10_gap_without_spin_orbit_coupling_eV": 3.12, "spin_orbit_coupling_included": true, "bare_ionisation_energy_eV": 5.78, "bare_electron_affinity_eV": 2.24}, "film": {"formula": "VFeSb", "space_group": "F-43m", "lattice_lengths_A": [5.738, 5.738, 5.738], "face": "(110)", "cells_in_the_ending": 1, "outer_planes_before_relaxing": "VFeSb, VFeSb at 2.0 Å", "on_the_relaxed_bare_face": "each element's outermost atom lies at a depth of 0.0 Å for Sb, 0.4 Å for V and 0.4 Å for Fe", "note": "The lattice lengths are the unstrained crystal's, and the bare levels the strained film's.", "hse06_gap_eV": 1.44, "r2scan_rvv10_gap_without_spin_orbit_coupling_eV": 0.6, "spin_orbit_coupling_included": true, "bare_ionisation_energy_eV": 4.95, "bare_electron_affinity_eV": 3.51}, "fit": "3 cells of VFeSb(110) on 1 of PbZrO₃(001), with [001] along [100], in 69.4 Å² and 219 atoms; the film is strained by +2.5% and −3.0% in the plane and +1.1% along its normal", "values": {"valence_offset_eV": 2.44, "conduction_offset_eV": 0.35, "work_of_separation_J_per_m2": 1.67, "shortest_distance_across_A": 1.92, "interface_dipole_eV": 1.61, "alignment": "staggered (type II), with the lower conduction edge in PbZrO₃ and the higher valence edge in VFeSb"}, "standard_errors": {}, "definitions": {"valence_offset_eV": "The film's valence edge less the substrate's.", "conduction_offset_eV": "The film's conduction edge less the substrate's.", "work_of_separation_J_per_m2": "The energy to part the interface into two relaxed slabs, with the film still strained.", "shortest_distance_across_A": "The shortest distance between an atom of the substrate and one of the film.", "interface_dipole_eV": "How far joining raises the film's levels against the substrate's, from where a common vacuum level puts them."}, "search": ["the learned potential PET-MAD, with D3's dispersion, relaxed 30 placings of 3 pairs of endings, and has a work of separation of 1.75 J/m² for this one", "PbZrO₃ ends, before relaxing and in one cell of its face, in Zr₄O₄, O₄ at 0.5 Å, Pb₄O₄ at 2.3 Å", "VFeSb ends, before relaxing and in one cell of its face, in VFeSb, VFeSb at 2.0 Å"], "other_endings": ["in the same DFT with PbZrO₃ ending in O₄, Zr₄O₄ at 0.5 Å, Pb₄O₄ at 2.4 Å, which ranks 0.06 J/m² behind: valence offset +2.22 eV, conduction offset +0.13 eV, dipole +1.35 eV and work of separation 1.61 J/m², with a bare ionisation energy of 5.81 eV for PbZrO₃ and V–O nearest across (its joined cell's furthest atom, of O, moved 0.84 Å; less sure, for next to no gap in the joined cell, states deep in a bare slab's gap and the start of a reaction or of mixing)", "in the same DFT with PbZrO₃ ending in Pb₄O₄, Zr₄O₄ at 1.9 Å, O₄ at 2.3 Å, which ranks 0.67 J/m² behind: valence offset +1.72 eV, conduction offset −0.37 eV, dipole +1.31 eV and work of separation 1.00 J/m², with a bare ionisation energy of 5.37 eV for PbZrO₃ and V–O nearest across (its joined cell's furthest atom, of O, moved 0.78 Å; less sure, for next to no gap in the joined cell and states deep in a bare slab's gap)"], "bonding": "shortest distance across 1.92 Å (V–O, the film's atom first); contacts within 1.17 times their covalent radii and 0.7 Å of both atoms' shortest: V–O 5.8 per nm² at 1.92–2.15 Å, Fe–O 2.9 per nm² at 2.09–2.11 Å, Fe–Zr 1.4 per nm² at 2.55 Å, Sb–Zr 4.3 per nm² at 2.92–3.04 Å", "structure": {"cell_A": [[5.88, 0.0, 0.0], [0.0, 11.804, 0.0], [0.0, 0.0, 60.48]], "symbols": "Pb Pb Pb Pb O O O O O O O O Zr Zr Zr Zr O O O O Pb Pb Pb Pb O O O O O O O O Zr Zr Zr Zr O O O O Pb Pb Pb Pb O O O O O O O O Zr Zr Zr Zr O O O O Pb Pb Pb Pb O O O O O O O O Zr Zr Zr Zr O O O O Pb Pb Pb Pb O O O O O O O O Zr Zr Zr Zr O O O O Pb Pb Pb Pb O O O O O O O O Zr Zr Zr Zr O O O O V Fe Sb V Fe Sb V Fe Sb V Fe Sb V Fe Sb V Fe Sb V Fe Sb V Fe Sb V Fe Sb V Fe Sb V Fe Sb V Fe Sb V Fe Sb V Fe Sb V Fe Sb V Fe Sb V Fe Sb V Fe Sb V Fe Sb V Fe Sb V Fe Sb V Fe Sb V Fe Sb V Fe Sb V Fe Sb V Fe Sb V Fe Sb V Fe Sb V Fe Sb V Fe Sb V Fe Sb V Fe Sb V Fe Sb", "substrate_atoms": 120, "positions_from_the_learned_potential_A": [[1.12, 1.36, 7.38], [4.75, 10.45, 7.39], [4.07, 4.54, 7.39], [1.8, 7.26, 7.39], [1.06, 10.87, 7.52], [4.81, 0.95, 7.52], [4.0, 6.84, 7.52], [1.88, 4.95, 7.52], [0.33, 2.7, 9.2], [5.56, 9.1, 9.19], [2.61, 8.61, 9.2], [3.27, 3.2, 9.2], [1.44, 4.42, 9.48], [4.43, 7.38, 9.48], [1.5, 10.32, 9.48], [4.38, 1.48, 9.48], [5.88, 5.9, 9.55], [2.94, 11.8, 9.55], [5.88, 11.8, 10.02], [2.94, 5.9, 10.02], [1.17, 1.44, 11.56], [4.7, 10.37, 11.56], [4.11, 4.47, 11.56], [1.76, 7.35, 11.56], [1.34, 9.96, 11.55], [4.55, 1.85, 11.55], [4.27, 7.75, 11.55], [1.61, 4.05, 11.55], [0.0, 0.0, 13.21], [2.94, 5.9, 13.21], [0.0, 5.9, 13.42], [2.94, 0.0, 13.42], [4.46, 7.37, 13.6], [1.42, 4.43, 13.6], [4.36, 1.47, 13.6], [1.52, 10.34, 13.6], [5.7, 8.99, 13.86], [0.18, 2.82, 13.86], [3.12, 3.09, 13.86], [2.76, 8.72, 13.86], [1.23, 1.52, 15.65], [4.65, 10.28, 15.65], [4.17, 4.38, 15.65], [1.71, 7.42, 15.65], [1.18, 10.69, 15.65], [4.7, 1.11, 15.65], [4.12, 7.01, 15.65], [1.76, 4.79, 15.65], [0.18, 2.82, 17.44], [5.7, 8.99, 17.44], [2.76, 8.72, 17.44], [3.12, 3.09, 17.44], [1.42, 4.43, 17.7], [4.46, 7.37, 17.7], [1.52, 10.34, 17.7], [4.36, 1.47, 17.7], [0.0, 5.9, 17.88], [2.94, 0.0, 17.88], [0.0, 0.0, 18.09], [2.94, 5.9, 18.09], [1.19, 1.45, 19.75], [4.69, 10.35, 19.75], [4.13, 4.45, 19.75], [1.75, 7.35, 19.75], [1.32, 9.95, 19.75], [4.56, 1.86, 19.75], [4.26, 7.76, 19.75], [1.62, 4.04, 19.75], [0.0, 0.0, 21.4], [2.94, 5.9, 21.4], [0.0, 5.9, 21.61], [2.94, 0.0, 21.61], [4.46, 7.37, 21.79], [1.42, 4.43, 21.79], [4.36, 1.47, 21.79], [1.52, 10.34, 21.79], [5.7, 8.99, 22.06], [0.18, 2.82, 22.06], [3.12, 3.09, 22.06], [2.76, 8.72, 22.06], [1.23, 1.52, 23.84], [4.65, 10.28, 23.84], [4.17, 4.38, 23.84], [1.71, 7.42, 23.84], [1.18, 10.69, 23.84], [4.7, 1.11, 23.84], [4.12, 7.01, 23.84], [1.76, 4.79, 23.84], [0.13, 2.86, 25.59], [5.76, 8.91, 25.57], [2.8, 8.76, 25.95], [3.07, 3.05, 25.96], [1.42, 4.45, 25.89], [4.47, 7.33, 25.9], [1.43, 10.36, 25.89], [4.44, 1.45, 25.92], [0.02, 5.91, 25.83], [2.9, 0.01, 26.18], [5.78, 11.72, 26.08], [2.93, 5.9, 26.3], [1.48, 1.5, 27.98], [4.4, 10.4, 27.82], [4.28, 4.27, 27.91], [1.6, 7.37, 27.76], [1.01, 10.13, 27.98], [4.83, 1.65, 27.99], [4.85, 7.5, 27.97], [1.04, 4.35, 27.98], [5.83, 11.67, 30.31], [2.93, 5.9, 29.44], [5.84, 5.97, 30.71], [2.87, 0.0, 29.39], [4.34, 7.38, 29.9], [1.49, 4.53, 29.92], [4.27, 1.45, 30.02], [1.52, 10.21, 29.91], [5.85, 8.76, 30.74], [5.85, 3.06, 30.38], [2.88, 2.94, 29.44], [2.91, 8.81, 29.48], [5.83, 11.3, 52.7], [4.46, 1.46, 52.67], [2.86, 11.29, 53.1], [3.04, 1.46, 50.96], [1.55, 11.3, 50.88], [0.08, 1.46, 50.75], [0.08, 11.3, 48.74], [4.54, 1.46, 48.72], [3.01, 11.29, 48.84], [3.07, 1.46, 46.74], [1.64, 11.29, 46.74], [0.12, 1.46, 46.74], [0.13, 11.3, 44.69], [4.58, 1.46, 44.69], [3.06, 11.29, 44.69], [3.07, 1.46, 42.64], [1.64, 11.29, 42.64], [0.12, 1.46, 42.64], [0.13, 11.3, 40.59], [4.58, 1.46, 40.59], [3.06, 11.29, 40.59], [3.07, 1.46, 38.54], [1.64, 11.29, 38.54], [0.12, 1.46, 38.54], [0.14, 11.29, 36.48], [4.57, 1.46, 36.53], [3.07, 11.29, 36.51], [2.98, 1.46, 34.47], [1.6, 11.28, 34.54], [0.1, 1.45, 34.47], [5.67, 11.44, 32.21], [4.38, 1.46, 32.6], [2.85, 11.24, 32.39], [5.83, 3.43, 52.7], [4.46, 5.39, 52.67], [2.86, 3.42, 53.1], [3.04, 5.39, 50.96], [1.55, 3.43, 50.88], [0.08, 5.39, 50.75], [0.08, 3.43, 48.74], [4.54, 5.39, 48.72], [3.01, 3.42, 48.84], [3.07, 5.39, 46.74], [1.64, 3.43, 46.74], [0.12, 5.39, 46.74], [0.13, 3.43, 44.69], [4.58, 5.39, 44.69], [3.06, 3.42, 44.69], [3.07, 5.39, 42.64], [1.64, 3.43, 42.64], [0.12, 5.39, 42.64], [0.13, 3.43, 40.59], [4.58, 5.39, 40.59], [3.06, 3.42, 40.59], [3.07, 5.39, 38.54], [1.64, 3.43, 38.54], [0.12, 5.39, 38.54], [0.14, 3.43, 36.48], [4.57, 5.41, 36.48], [3.07, 3.42, 36.51], [3.04, 5.37, 34.46], [1.6, 3.43, 34.53], [0.08, 5.37, 34.4], [5.68, 3.28, 32.24], [4.66, 5.37, 32.33], [2.86, 3.49, 32.39], [5.83, 7.36, 52.7], [4.46, 9.33, 52.67], [2.86, 7.36, 53.1], [3.04, 9.33, 50.96], [1.55, 7.36, 50.88], [0.08, 9.33, 50.75], [0.08, 7.36, 48.74], [4.54, 9.32, 48.72], [3.01, 7.36, 48.84], [3.07, 9.33, 46.74], [1.64, 7.36, 46.74], [0.12, 9.33, 46.74], [0.13, 7.36, 44.69], [4.58, 9.33, 44.69], [3.06, 7.36, 44.69], [3.07, 9.33, 42.64], [1.64, 7.36, 42.64], [0.12, 9.33, 42.64], [0.13, 7.36, 40.59], [4.58, 9.33, 40.59], [3.06, 7.36, 40.59], [3.07, 9.33, 38.54], [1.64, 7.36, 38.54], [0.12, 9.33, 38.54], [0.11, 7.36, 36.46], [4.56, 9.31, 36.48], [3.03, 7.36, 36.48], [3.03, 9.35, 34.46], [1.56, 7.36, 34.46], [0.07, 9.35, 34.4], [0.18, 7.36, 32.33], [4.66, 9.37, 32.32], [2.99, 7.36, 32.47]], "relaxed_positions_A": [[1.12, 1.36, 7.38], [4.75, 10.45, 7.39], [4.07, 4.54, 7.39], [1.8, 7.26, 7.39], [1.06, 10.87, 7.52], [4.81, 0.95, 7.52], [4.0, 6.84, 7.52], [1.88, 4.95, 7.52], [0.33, 2.7, 9.2], [5.56, 9.1, 9.19], [2.61, 8.61, 9.2], [3.27, 3.2, 9.2], [1.44, 4.42, 9.48], [4.43, 7.38, 9.48], [1.5, 10.32, 9.48], [4.38, 1.48, 9.48], [5.88, 5.9, 9.55], [2.94, 11.8, 9.55], [5.88, 11.8, 10.02], [2.94, 5.9, 10.02], [1.17, 1.44, 11.56], [4.7, 10.37, 11.56], [4.11, 4.47, 11.56], [1.76, 7.35, 11.56], [1.34, 9.96, 11.55], [4.55, 1.85, 11.55], [4.27, 7.75, 11.55], [1.61, 4.05, 11.55], [0.0, 0.0, 13.21], [2.94, 5.9, 13.21], [0.0, 5.9, 13.42], [2.94, 0.0, 13.42], [4.46, 7.37, 13.6], [1.42, 4.43, 13.6], [4.36, 1.47, 13.6], [1.52, 10.34, 13.6], [5.7, 8.99, 13.86], [0.18, 2.82, 13.86], [3.12, 3.09, 13.86], [2.76, 8.72, 13.86], [1.23, 1.52, 15.65], [4.65, 10.28, 15.65], [4.17, 4.38, 15.65], [1.71, 7.42, 15.65], [1.18, 10.69, 15.65], [4.7, 1.11, 15.65], [4.12, 7.01, 15.65], [1.76, 4.79, 15.65], [0.18, 2.82, 17.44], [5.7, 8.99, 17.44], [2.76, 8.72, 17.44], [3.12, 3.09, 17.44], [1.42, 4.43, 17.7], [4.46, 7.37, 17.7], [1.52, 10.34, 17.7], [4.36, 1.47, 17.7], [0.0, 5.9, 17.88], [2.94, 0.0, 17.88], [0.0, 0.0, 18.09], [2.94, 5.9, 18.09], [1.19, 1.45, 19.75], [4.69, 10.35, 19.75], [4.13, 4.45, 19.75], [1.75, 7.35, 19.75], [1.32, 9.95, 19.75], [4.56, 1.86, 19.75], [4.26, 7.76, 19.75], [1.62, 4.04, 19.75], [0.0, 0.0, 21.4], [2.94, 5.9, 21.4], [0.0, 5.9, 21.61], [2.94, 0.0, 21.61], [4.46, 7.37, 21.79], [1.42, 4.43, 21.79], [4.36, 1.47, 21.79], [1.52, 10.34, 21.79], [5.7, 8.99, 22.06], [0.18, 2.82, 22.06], [3.12, 3.09, 22.06], [2.76, 8.72, 22.06], [1.23, 1.52, 23.84], [4.65, 10.28, 23.84], [4.17, 4.38, 23.84], [1.71, 7.42, 23.84], [1.18, 10.69, 23.84], [4.7, 1.11, 23.84], [4.12, 7.01, 23.84], [1.76, 4.79, 23.84], [0.16, 2.83, 25.58], [5.77, 8.88, 25.52], [2.79, 8.74, 25.91], [3.09, 3.07, 25.9], [1.41, 4.44, 25.9], [4.48, 7.34, 25.9], [1.43, 10.36, 25.9], [4.43, 1.45, 25.92], [0.0, 5.89, 25.79], [2.86, 0.04, 26.16], [5.72, 11.65, 26.04], [2.94, 5.9, 26.29], [1.5, 1.51, 28.04], [4.41, 10.5, 27.88], [4.25, 4.32, 27.93], [1.61, 7.39, 27.78], [1.01, 10.13, 27.97], [4.8, 1.57, 27.97], [4.88, 7.47, 27.96], [1.06, 4.35, 27.98], [5.8, 11.65, 30.26], [2.96, 5.89, 29.41], [5.86, 5.96, 30.7], [2.85, -0.0, 29.43], [4.35, 7.39, 29.89], [1.47, 4.54, 29.94], [4.31, 1.47, 30.05], [1.52, 10.22, 29.92], [5.87, 8.77, 30.74], [5.84, 3.06, 30.34], [2.88, 2.95, 29.46], [2.92, 8.8, 29.43], [5.77, 11.3, 52.73], [4.4, 1.46, 52.7], [2.8, 11.29, 53.13], [2.98, 1.46, 50.99], [1.49, 11.29, 50.91], [0.02, 1.46, 50.78], [0.02, 11.29, 48.77], [4.48, 1.45, 48.75], [2.95, 11.29, 48.87], [3.01, 1.46, 46.77], [1.58, 11.29, 46.77], [0.06, 1.46, 46.77], [0.07, 11.29, 44.72], [4.52, 1.46, 44.72], [3.0, 11.29, 44.72], [3.01, 1.46, 42.67], [1.58, 11.29, 42.67], [0.06, 1.46, 42.67], [0.07, 11.29, 40.62], [4.52, 1.46, 40.62], [3.0, 11.29, 40.62], [3.01, 1.46, 38.57], [1.58, 11.29, 38.57], [0.06, 1.46, 38.57], [0.1, 11.29, 36.52], [4.53, 1.46, 36.54], [3.03, 11.3, 36.55], [2.98, 1.46, 34.49], [1.59, 11.29, 34.55], [0.08, 1.45, 34.51], [5.68, 11.43, 32.21], [4.4, 1.46, 32.6], [2.85, 11.24, 32.43], [5.77, 3.43, 52.73], [4.4, 5.39, 52.7], [2.8, 3.42, 53.13], [2.98, 5.39, 50.99], [1.49, 3.42, 50.91], [0.02, 5.39, 50.78], [0.02, 3.43, 48.77], [4.48, 5.39, 48.75], [2.95, 3.42, 48.87], [3.01, 5.39, 46.77], [1.58, 3.42, 46.77], [0.06, 5.39, 46.77], [0.07, 3.42, 44.72], [4.52, 5.39, 44.72], [3.0, 3.42, 44.72], [3.01, 5.39, 42.67], [1.58, 3.42, 42.67], [0.06, 5.39, 42.67], [0.07, 3.42, 40.62], [4.52, 5.39, 40.62], [3.0, 3.42, 40.62], [3.01, 5.39, 38.57], [1.58, 3.42, 38.57], [0.06, 5.39, 38.57], [0.1, 3.43, 36.51], [4.52, 5.41, 36.48], [3.03, 3.42, 36.55], [3.03, 5.37, 34.5], [1.59, 3.42, 34.54], [0.06, 5.36, 34.42], [5.69, 3.27, 32.24], [4.65, 5.38, 32.33], [2.87, 3.49, 32.42], [5.77, 7.36, 52.73], [4.4, 9.33, 52.7], [2.8, 7.36, 53.13], [2.98, 9.33, 50.99], [1.49, 7.36, 50.91], [0.02, 9.33, 50.78], [0.02, 7.36, 48.77], [4.48, 9.32, 48.75], [2.95, 7.36, 48.87], [3.01, 9.33, 46.77], [1.58, 7.36, 46.77], [0.06, 9.33, 46.77], [0.07, 7.36, 44.72], [4.52, 9.33, 44.72], [3.0, 7.36, 44.72], [3.01, 9.33, 42.67], [1.58, 7.36, 42.67], [0.06, 9.33, 42.67], [0.07, 7.36, 40.62], [4.52, 9.33, 40.62], [3.0, 7.36, 40.62], [3.01, 9.33, 38.57], [1.58, 7.36, 38.57], [0.06, 9.33, 38.57], [0.04, 7.36, 36.48], [4.52, 9.31, 36.49], [2.97, 7.36, 36.51], [3.02, 9.36, 34.5], [1.54, 7.36, 34.43], [0.06, 9.36, 34.42], [0.14, 7.36, 32.32], [4.64, 9.36, 32.33], [3.01, 7.36, 32.49]], "largest_force_eV_per_A": 0.056}, "notes_on_the_results": {"warnings": ["Alone, the slab of VFeSb has states deep in its gap, as a face that isn't fully reconstructed does. Its bare levels, the dipole and the work may therefore be far from a real surface's, and so may the line-up where the crystals hardly bond.", "The joined cell has next to no gap in r²SCAN, so the offsets depend on how the states there are filled."]}, "run_times": ["structure search with the learned potential PET-MAD and D3 (219 atoms): 976 s on 16 vCPUs (AMD EPYC).", "r²SCAN+rVV10 potentials and edges of a bulk crystal in our DFT code, 2 runs (3 to 40 atoms): 7 to 16 s each on 16 vCPUs (Intel Xeon).", "HSE06 band edges of a bulk crystal in our DFT code (40 atoms): 50 s on 60 vCPUs (AMD EPYC).", "HSE06 band edges of a bulk crystal in our DFT code (3 atoms): 13 s on 16 vCPUs (AMD EPYC).", "r²SCAN+rVV10 relaxation of a slab in our DFT code, 7 runs (99 to 219 atoms): 124 to 2,387 s each on 16 vCPUs (AMD EPYC, Intel Xeon).", "r²SCAN+rVV10 single point of a slab in our DFT code, 7 runs (99 to 219 atoms): 65 to 1,279 s each on 16 vCPUs (AMD EPYC, Intel Xeon)."]}